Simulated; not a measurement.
{"formula": "CmTe2", "space_group": "P4/nmm", "property": "magnetic ground state among collinear orders", "method": {"name": "r²SCAN+rVV10", "program": "dft", "known_error": "On compounds of Ce, Yb and the actinides in our tests, it told rightly whether a magnet has a net moment or is an antiferromagnet in 29 of 41, and gave moments to 30 of 43 that have no magnetic order."}, "notes": ["The moments are spins alone, and a site's is that within a sphere whose radius is about 0.4 of its atom's shortest bond.", "The values with spin–orbit coupling rest on a further run, with no atom moved and the spins started along c. All the others leave it out.", "Nearly all the compounds of Cm from which the hull is built are copies of like elements' compounds, so a missing competing phase is likelier than usual."], "caution": "Some of these results are doubtful; see the notes after them.", "structure": {"origin_choice": 2, "cell": {"a": 4.455, "c": 8.984}, "sites": [["Cm", "2c", 0.25, 0.25, 0.272], ["Te", "2a", 0.75, 0.25, 0], ["Te", "2c", 0.25, 0.25, 0.6303]], "relaxed_in": "r²SCAN+rVV10", "starting_structure": "a guess, made by putting other elements into another crystal's structure, with its cell estimated from like compounds, by learned potentials and a fit to DFT's volumes"}, "values": {"magnetic_order": "antiferromagnetic", "kind_of_order_is_decided_in_this_method": false, "net_moment_μB_per_formula_unit": 0.0, "site_moments_μB": {"Cm": [6.87, -6.87]}, "with_spin_orbit": {"sizes_of_spin_moments_μB": {"Cm": 6.72}}, "without_it_on_the_same_k_points": {"sizes_of_spin_moments_μB": {"Cm": 6.87}}, "list_of_orders": [{"order": "parallel spins", "energy_meV_per_magnetic_atom": 0}, {"order": "the ground state's order (spins opposed in half of the Cm–Cm pairs at 4.45 Å, half at 5.17 Å, half at 5.81 Å and all at 6.30 Å)", "energy_meV_per_magnetic_atom": 1.3}, {"order": "spins opposed in none of the Cm–Cm pairs at 4.45 Å, all at 5.17 Å, none at 5.81 Å and none at 6.30 Å", "energy_meV_per_magnetic_atom": 1.6}, {"order": "spins opposed in all of the Cm–Cm pairs at 4.45 Å, half at 5.17 Å, half at 5.81 Å and none at 6.30 Å", "energy_meV_per_magnetic_atom": 3.7}]}, "ground_state": {"method": "r²SCAN+rVV10", "program": "dft", "energy_above_hull_meV_per_atom": 0}, "notes_on_the_results": {"notes": ["By their coarse meshes of k-points, the list's energies can be several meV off.", "The magnetic order is undecided, since the lowest states are too close to rank with confidence. One of them has a net moment of 7.0 μB per formula unit, and the values are for another. Spins are opposed in half of the Cm–Cm pairs at 4.45 Å and in half at 5.17 Å. The spins form (100) layers 2.2 Å apart, two up and two down. The pairs that Te bridges at over 140° are Cm–Te–Cm at 6.30 Å (149°), all opposed.", "This is the lowest state found from six collinear starts. The list's distances and energies, per Cm, are from rougher runs with fewer k-points, on the structure relaxed from parallel spins. With the full k-points, and relaxed only where that promised a gain, this state lies 2.0 meV per Cm below parallel spins. Relaxing this order promised next to no gain, so its structure is the one to which the parallel start relaxed. The list leaves out further states, from +4.7 up.", "r²SCAN+rVV10 can choose the wrong magnetic order in a metal."]}}